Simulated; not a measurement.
{"formula": "Ba2AgSi", "space_group": "R3m", "property": "plasma frequency and Fermi velocity", "method": {"name": "r²SCAN+rVV10", "program": "The DFT code and BoltzTraP2 26.3.1", "known_error": "In our tests on 28 metals, its plasma frequencies missed the measured ones by 13% in the median and were mostly too high, most of all in the magnets Fe and FeSn, at 1.7 and 2.6 times the measured."}, "notes": ["BoltzTraP2 interpolated the bands from 516 irreducible k-points. The sums over the Fermi surface are at 300 K, without spin–orbit coupling, averaged over magnetic domains. The plasma frequency is Drude's, unscreened. All electrons are taken to have one mean free path λ, which isn't calculated. Correlations that make electrons heavier are left out.", "These are the figures of the magnetic order that is given, and can change much with that order."], "caution": "Some of these results are doubtful; see the notes after them.", "structure": {"cell": {"a": 4.624, "c": 25.619}, "sites": [["Ba", "3a", 0, 0, 0], ["Ba", "3a", 0, 0, 0.1617], ["Ag", "3a", 0, 0, 0.4141], ["Si", "3a", 0, 0, 0.7481]], "relaxed_in": "r²SCAN+rVV10", "starting_structure": "a guess, made by putting other elements into a known structure and scaling its cell"}, "values": {"plasma_frequency_eV": 0.76, "rms_fermi_velocity_1e5_m_per_s": 2.19, "resistivity_times_mean_free_path_1e-16_ohm_m2": 212, "lowest_plasma_frequency_eV": 0.31, "highest_plasma_frequency_eV": 0.91, "resistivity_times_mean_free_path_along_best_axis_1e-16_ohm_m2": 153, "resistivity_times_mean_free_path_along_worst_axis_1e-16_ohm_m2": 952}, "ground_state": {"method": "r²SCAN+rVV10", "program": "dft", "energy_above_hull_meV_per_atom": 67, "magnetic_order": "antiferromagnetic"}, "notes_on_the_results": {"notes": ["The plasma frequency is 0.91 eV in the ab plane and 0.31 along c, with a root mean square of 0.76. On their own k-mesh, these sums have 0.18 states per eV and atom at the Fermi level.", "The resistivity times λ is 153 × 10⁻¹⁶ Ω m² in the ab plane and 952 along c, with a harmonic mean of 212.", "In this method it has few carriers, whose number rests on a slight overlap of the bands, so these figures are only rough.", "The remaining notes are on the crystal's structure and ground state.", "Each spin is spread over several atoms or lies between them. The spin density's absolute value adds up to 0.67 μB per formula unit, and the moments within atomic spheres, without their signs, to 0.05. The state that counts as parallel spins has a net moment of 0.93 μB per formula unit. DFT often gives a metal weak moments that the real one lacks, so this one's may not be real.", "In its magnetic order, a distortion strains the crystal by up to 0.4% and shifts atoms by up to 0.02 Å, which is averaged out in the structure that is given."]}, "run_times": {"this_property": ["r²SCAN+rVV10 single point with band energies, 5 runs (8 atoms, 968 k-points, spin-polarised): from 1.7 min (bands at 320 k-points) to 3.6 min (bands at 69 k-points) on 16 vCPUs (Intel Xeon), summing to 14 min.", "BoltzTraP2, band interpolation and Boltzmann transport, 3 runs (8 atoms, 10 bands): from 5 s (69 irreducible k-points) to 5 s (516 irreducible k-points) on 16 vCPUs, summing to 15 s.", "Together these used 3.8 vCPU-hours."]}}